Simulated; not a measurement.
{"title": "Diffusion of Ga through HfC, as an interstitial", "series": ["Ga in conducting carbides, between the sites", "Guests in HfC, between the sites"], "method": "Plane-wave PAW DFT in our DFT code, in a neutral periodic cell of the ideal crystal, of fixed size, at 0 K, with no zero-point energy or spin–orbit coupling. The learned potential PET-OMat-S 1.0 proposed starting structures, and gives none of the values. r²SCAN relaxed them with quicker settings: a 2×2×2 k-mesh, a smearing of 0.2 eV, coarser grids, larger cores for a host's late metals, and plane waves that fade out around 390 eV. r²SCAN's energies are single points at those structures, on a 5×5×5 mesh (interpolated from a coarser one) with that cutoff at 390 eV and a search for lower electronic and magnetic states, and are extrapolated from a smearing of 0.1 eV to none. PBEsol, RPBE and optB86b-vdW gave single points on the coarse mesh, with spin only where r²SCAN has moments and with those structures stretched to each one's own lattice, and take r²SCAN's correction for the mesh.", "search": "The potential found 9 forms and tried 49 paths between them. r²SCAN then made 11 relaxations, screened the saddles that could matter by single points, and made 1 climbing-image elastic band, from bent starts. No saddle's vibrations were calculated. The search lets the guest push out a host atom that stays near, but adds no other defect to the ideal crystal. This is diffusion through the perfect lattice, while in a real film grain boundaries are often much faster.", "definitions": "The migration barrier is the highest saddle of the lowest path found on which the guest can travel without end, over the defect's lowest form. The highest saddle over the guest's own element is the solution energy plus the barrier. The guest comes from orthorhombic (α) Ga. The host's formation energy takes its carbon from diamond. A relaxation volume is by how much the defect would swell a free crystal, and directions are on the conventional cell's three axes.", "known_errors": "Interstitials' barriers in compounds haven't been checked against measurements. In tests, a final mesh 1.6 times as dense moved 9 barriers by 0.01 eV on average (0.4% of their size, and 0.03 eV at most), and 21 vacancies' formation energies by 0.03 eV on average (1.4% of their size, and 0.13 eV at most). Cells of twice the size moved 14 barriers by 0.09 eV on average (3.0% of their size, and 0.39 eV at most), and 12 vacancies' formation energies by 0.07 eV on average (2.3% of their size, and 0.29 eV at most). VASP in our DFT code's place moved 7 barriers by 0.01 eV on average (0.3% of their size, and 0.02 eV at most), and 4 vacancies' formation energies by 0.01 eV on average (0.3% of their size, and 0.02 eV at most). The search can miss a lower path or form. Of 53 routes that a test searched again, twice as hard and with other potentials, 4 ended with a saddle or a resting form over 0.1 eV lower, and 2 with one that much higher, by up to 23% of the barrier. ", "host": {"name": "HfC", "structure": "rock salt", "space_group": "Fm-3m (225)", "r²SCAN lattice constants, Å": [4.641, 4.641, 4.641], "r²SCAN bulk modulus, GPa": 245, "supercell": "128 sites, at least 13.13 Å from their images", "formation energy, eV per atom": {"r²SCAN": -1.14, "PBEsol": -1.0, "RPBE": -0.97, "optB86b-vdW": -1.05}, "r²SCAN mean Bader charges, e": {"Hf": 2.07, "C": -2.07}, "r²SCAN chemical potentials, in eV from the pure elements'": {"Hf-rich (where C vacancies cost nothing)": {"Hf": -0.84, "C": -1.44}, "C-rich": {"Hf": -2.28, "C": 0.0}}}, "values": {"migration barrier, eV": {"r²SCAN": 1.98, "PBEsol": 1.92, "RPBE": 1.81, "optB86b-vdW": 1.85}, "solution energy, eV": {"r²SCAN": 6.88, "PBEsol": 6.98, "RPBE": 6.95, "optB86b-vdW": 7.06}, "highest saddle over the guest's own element, eV": {"r²SCAN": 8.86, "PBEsol": 8.9, "RPBE": 8.76, "optB86b-vdW": 8.91}, "directions": "That barrier is for travel in all three dimensions.", "agreement": "r²SCAN, PBEsol, RPBE and optB86b-vdW put the migration barrier from 1.81 to 1.98 eV, a spread of 9% of r²SCAN's value."}, "rates": {"about": "Each is log₁₀ of a rate in s⁻¹, as ν exp(−E/kT) with that functional's energy. ν is 5.1 THz, the frequency in a sine-shaped well of the limiting hop's r²SCAN height, length and mass. That leaves out the entropy and the number of equivalent hops, which can add two or more decades, and an error of 0.1 eV is 0.75 decades at 400 °C.", "one interstitial's passages over the highest saddle": {"100 °C": {"r²SCAN": -14.1, "PBEsol": -13.2, "RPBE": -11.8, "optB86b-vdW": -12.3}, "400 °C": {"r²SCAN": -2.1, "PBEsol": -1.7, "RPBE": -0.9, "optB86b-vdW": -1.2}, "800 °C": {"r²SCAN": 3.4, "PBEsol": 3.7, "RPBE": 4.2, "optB86b-vdW": 4.0}}}, "the lowest form, in r²SCAN": {"form": "The guest lies off the sites, 1.99 Å from the nearest.", "guest's nearest atoms' distances, Å": {"C": [2.01, 2.01, 2.01, 2.02], "Hf": [2.36, 2.37, 2.37, 2.37]}, "guest's Bader charge, e": 0.72, "guest's Bader volume, Å³": 8.5, "guest's moment, μB": 0.0, "relaxation volume, Å³": 19.4, "atoms around the guest (x y z from it, Å)": "C 1.15 1.15 -1.17; C -1.17 1.15 1.15; C 1.15 -1.17 1.15; C -1.17 -1.17 -1.17; Hf 1.36 1.36 1.36; Hf -1.38 1.35 -1.37; Hf 1.35 -1.38 -1.37; Hf -1.37 -1.38 1.35"}, "the highest saddle, in r²SCAN": {"on a hop in which": "the guest moves 2.32 Å", "guest's nearest atoms' distances, Å": {"C": [1.84, 1.84], "Hf": [2.24, 2.24]}, "guest's Bader charge, e": 0.56, "guest's Bader volume, Å³": 10.0, "guest's moment, μB": 0.0, "relaxation volume, Å³": 21.6, "atoms around the guest (x y z from it, Å)": "C 1.30 0.00 -1.30; C -1.30 0.00 1.30; Hf -1.59 -0.01 -1.58; Hf 1.58 0.00 1.59; C -1.20 2.26 -1.19; C -1.20 -2.27 -1.19; C 1.19 2.27 1.20; C 1.20 -2.27 1.20; Hf 1.18 2.31 -1.17; Hf 1.18 -2.31 -1.17; Hf -1.18 2.31 1.18; Hf -1.18 -2.31 1.18"}, "path": {"about": "Energies here are r²SCAN's with the quicker settings, over form A, which is the lowest with the final ones. These hops can be repeated without end, and each round advances the guest by 2.32 Å along [0 1 0] on average.", "forms": {"A": {"energy, eV": 0.0, "form": "The guest lies off the sites, 1.99 Å from the nearest."}}, "hops": [{"from": "A", "to": "A", "in which": "the guest moves 2.32 Å", "top, eV": 2.0}]}, "run_times": ["r²SCAN relaxation of the perfect supercell, in our DFT code (128 atoms): 133 s on 16 vCPUs (AMD EPYC).", "r²SCAN single points at the full cutoff, on the fine mesh with a search for lower electronic states, and on the coarse mesh, in our DFT code (128 atoms): 695 s on 32 vCPUs (AMD EPYC).", "single points in PBEsol, RPBE, optB86b-vdW, in our DFT code (128 atoms): 339 s on 8 vCPUs (AMD EPYC).", "relaxations of a reference crystal or molecule in each functional, in our DFT code, 8 runs (2 to 8 atoms): 4 to 217 s each on 8 vCPUs (AMD EPYC, Intel Xeon).", "a search for forms and paths with the learned potential PET-OMat-S 1.0, which only proposes structures (129 atoms): 872 s on 8 vCPUs (AMD EPYC).", "a stretch of the search for the lowest path, which is many r²SCAN relaxations and elastic bands, in our DFT code (129 atoms): 70 s on one H100.", "r²SCAN single points at the full cutoff, on the fine mesh with a search for lower electronic states, and on the coarse mesh, in our DFT code, 2 runs (129 atoms): 38 s each on one H100.", "single points in PBEsol, RPBE, optB86b-vdW, in our DFT code (129 atoms): 15 s on one H100."]}